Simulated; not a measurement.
{"material": "P6₃mc MoN(11-20) on Fd-3m Mg₂GeO₄(111)", "family": "metals on semiconductors and insulators", "design": {"substrate": "Mg2GeO4", "film": "MoN", "fit": 1}, "method": "One abrupt interface between two stoichiometric slabs in vacuum, at 0 K, with the film strained to the substrate. Indices are on the axes of each space group's standard setting. Each crystal was relaxed beforehand in r²SCAN+rVV10 in VASP. The learned potential PET-MAD ranked its faces and endings, and with D3 chose the arrangement, and but for magnetic metals and some other magnets set the film's thinning and inner displacements and each slab's far face, which DFT holds as they are. r²SCAN+rVV10 in our DFT code (PAW, 480 eV, dipole correction) relaxed up to 6 Å on each side of the interface, and the same atoms of each slab alone, for up to three pairs of endings. The values are those of the pair with the highest work of separation less the cost of its two cuts, which is the potential's less what the bare slabs gain in DFT. Band edges are those of the unstrained bulk crystals in HSE06, plus any spin–orbit shift from r²SCAN in VASP, lined up by the atoms' potentials in each slab's middle, and followed to the interface along any field there.", "check_against_measurements": {"summary": "The barriers were compared with published measurements on 249 pairs, whatever face was measured and with a pair's two barriers related by its measured gap, and were 0.45 eV off for electrons and 0.53 for holes (root mean square), with the largest misses on wide gaps. Their differences between two substrates under one metal beat predicting none, though for electrons only narrowly without the gaps of over 5 eV, but those between two metals on one substrate didn't: they were 0.44 eV off against 0.38, though 70% of those measured at 0.2 eV or more had the right sign. The works were compared with those of 62 pairs, mostly from liquid drops on ceramics or glass and then raised by 28% (the median by which the solid metals' calculated surface energies exceed their liquids' measured surface tensions), and were 0.76 J/m² too high on average, most of all on nitrides, SiC and diamond, and their differences were worse than predicting none (1.04 against 0.54 J/m²). The dipole is unchecked. Where two metals' barriers were calculated to differ by 0.65 eV or more, the measured difference was typically a third of that, so a ranking of metals is the calculation's, and may not hold in real contacts. The 25 electron barriers that were calculated at 0.6 eV or less, with 1.5 eV or more for holes, were 0.5 eV too low on average. About a fifth of the library was added after this comparison: most of its magnets, ordered alloys and semimetals, every crystal of over 24 atoms, and those with Pr, Nd or a noble gas. Eleven electron barriers with those metals, seven of them Cr's, were then 0.77 eV off, or 0.43 without Cr on BN, which was 2.2 eV too low. Three more were stopped unfinished.", "properties": {"electron barrier": {"bar": "missed, with an error in a change of substrate of 0.63 eV, against a bar of 0.40 and 1.31 for predicting no change", "least_change_taken_as_resolved": "0.65 eV"}, "hole barrier": {"bar": "missed, with an error in a change of substrate of 0.80 eV, against a bar of 0.40 and 1.71 for predicting no change", "least_change_taken_as_resolved": "0.8 eV"}}, "failed": {"a barrier's change between two metals on one substrate": "an error of 0.44 eV, against a bar of 0.40 and 0.38 for predicting no change", "work of separation": "an error in a change of 1.04 J/m², against a bar of 0.45 and 0.54 for predicting no change"}}, "known_limit": "Against measurements of liquid metals on crystals with a gap, this method's works of separation did worse than predicting no change. They are those of ideal, clean faces, and can be many times the measured ones, above all on diamond, SiC and nitrides. Our DFT code often warns that a k-mesh, which is shifted off Γ, lacks the crystal's symmetry. For 107 bulk crystals with that warning, the HSE06 gaps were within 0.1 eV of VASP's. Its effect on the slabs is untested.", "warnings": ["Nothing tests how far the two crystals would react in time, or whether this interface could be grown. Other faces, endings or oxygen contents can give very different values."], "caution": "Some of these results are doubtful; see the notes after them.", "substrate": {"formula": "Mg2GeO4", "space_group": "Fd-3m", "lattice_lengths_A": [8.221, 8.221, 8.221], "face": "(111)", "cells_in_the_ending": 2, "outer_planes_before_relaxing": "O₃, Mg₆ at 1.2 Å, O₈ at 2.4 Å, Ge₂ at 3.0 Å", "on_the_relaxed_bare_face": "each element's outermost atom lies at a depth of 0.0 Å for O, 0.9 Å for Mg and 3.0 Å for Ge", "hse06_gap_eV": 5.25, "r2scan_rvv10_gap_without_spin_orbit_coupling_eV": 4.12, "spin_orbit_coupling_included": true, "bare_ionisation_energy_eV": 9.97, "bare_electron_affinity_eV": 4.72}, "film": {"formula": "MoN", "space_group": "P6_3mc", "lattice_lengths_A": [5.733, 5.733, 5.637], "face": "(11-20)", "cells_in_the_ending": 1, "outer_planes_before_relaxing": "Mo₄N₄, Mo₄N₄ at 1.4 Å, Mo₄N₄ at 2.9 Å", "on_the_relaxed_bare_face": "each element's outermost atom lies at a depth of 0.0 Å for N and 0.1 Å for Mo", "note": "The lattice lengths are the unstrained crystal's, and the bare levels the strained film's.", "bare_work_function_eV": 4.07}, "fit": "1 cell of MoN(11-20) on 2 of Mg₂GeO₄(111), with [0001] along [1-10], in 58.5 Å² and 192 atoms; the film is strained by +3.1% and +1.4% in the plane and −2.0% along its normal", "values": {"electron_barrier_eV": 0.32, "hole_barrier_eV": 4.93, "work_of_separation_J_per_m2": 2.32, "shortest_distance_across_A": 2.03, "interface_dipole_eV": -0.97}, "standard_errors": {"work_of_separation_J_per_m2": 0.05, "electron_barrier_eV": 0.75, "hole_barrier_eV": 0.75, "interface_dipole_eV": 1.65, "shortest_distance_across_A": 0.05}, "definitions": {"electron_barrier_eV": "The substrate's conduction edge less the Fermi level.", "hole_barrier_eV": "The Fermi level less the substrate's valence edge.", "work_of_separation_J_per_m2": "The energy to part the interface into two relaxed slabs, with the film still strained.", "shortest_distance_across_A": "The shortest distance between an atom of the substrate and one of the film.", "interface_dipole_eV": "How far joining raises the film's levels against the substrate's, from where a common vacuum level puts them.", "standard_errors": "Rough allowances for tied endings, a field in a slab, charge in r²SCAN's bands or a semimetal's gap on the k-mesh. They aren't statistical, and leave out the method's own error."}, "search": ["the learned potential PET-MAD, with D3's dispersion, relaxed 108 placings of 9 pairs of endings, and has a work of separation of 2.43 J/m² for this one", "Mg₂GeO₄(111) is made neutral by a partly filled outer plane, and ends, before relaxing and in 2 cells of its face, in O₃, Mg₆ at 1.2 Å, O₈ at 2.4 Å, Ge₂ at 3.0 Å", "MoN ends, before relaxing and in one cell of its face, in Mo₄N₄, Mo₄N₄ at 1.4 Å, Mo₄N₄ at 2.9 Å"], "other_endings": ["in the same DFT with Mg₂GeO₄ ending in Mg₃, O₈ at 1.2 Å, Ge₂ at 1.8 Å, Mg₂ at 2.4 Å and MoN ending in Mo₄N₄, Mo₄N₄ at 1.5 Å, Mo₄N₄ at 3.0 Å, which ranks 0.14 J/m² behind: electron barrier 1.75 eV, hole barrier 3.50 eV, dipole +2.32 eV and work of separation 2.22 J/m², with a bare ionisation energy of 5.26 eV for Mg₂GeO₄, a bare work function of 4.08 eV for MoN and N–Mg nearest across (its joined cell's furthest atom, of Mg, moved 1.93 Å; less sure, for states deep in a bare slab's gap, a rearranged joined cell and a rearranged bare slab)", "in the same DFT with Mg₂GeO₄ ending in Mg₃, O₈ at 1.2 Å, Ge₂ at 1.8 Å, Mg₂ at 2.4 Å, which ranks 0.15 J/m² behind: electron barrier 1.75 eV, hole barrier 3.50 eV, dipole +2.31 eV and work of separation 2.22 J/m², with a bare ionisation energy of 5.26 eV for Mg₂GeO₄ and N–Mg nearest across (its joined cell's furthest atom, of Mg, moved 1.94 Å; less sure, for states deep in a bare slab's gap, a rearranged joined cell and a rearranged bare slab)", "another pair of endings ties with the first, in this ranking or in the potential's alone, so its values could have come first"], "bonding": "shortest distance across 2.03 Å (Mo–O, the film's atom first); contacts within 1.17 times their covalent radii and 0.7 Å of both atoms' shortest: Mo–O 5.1 per nm² at 2.03–2.08 Å, Mo–Mg 5.1 per nm² at 3.10–3.32 Å", "structure": {"cell_A": [[-2.906, 5.034, 0.0], [-8.72, -5.034, 0.0], [0.0, 0.0, 48.0]], "symbols": "O O O O O Ge Ge Mg Mg Ge Ge O O O O O O O O Mg Mg Mg Mg Mg Mg O O O O O O O O Ge Ge Mg Mg Ge Ge O O O O O O O O Mg Mg Mg Mg Mg Mg O O O O O O O O Ge Ge Mg Mg Ge Ge O O O O O O O O Mg Mg Mg Mg Mg Mg O O O O O O O O Ge Ge Mg Mg Ge Ge O O O O O O O O Mg Mg Mg Mg Mg Mg O O O Mo Mo N N N N Mo Mo Mo Mo Mo Mo N N N N Mo Mo N N N N Mo Mo Mo Mo Mo Mo N N N N Mo Mo N N N N Mo Mo Mo Mo Mo Mo N N N N Mo Mo N N N N Mo Mo Mo Mo Mo Mo N N N N Mo Mo N N N N Mo Mo Mo Mo Mo Mo N N N N", "substrate_atoms": 112, "positions_from_the_learned_potential_A": [[-7.09, -2.02, 7.45], [-6.61, 2.14, 7.48], [-4.38, 4.05, 7.7], [-1.33, 2.26, 7.54], [-4.34, -0.15, 7.83], [-3.13, -1.46, 8.18], [-8.52, -2.51, 8.24], [-5.55, -3.05, 8.11], [-2.97, 1.71, 8.47], [-0.52, -0.25, 9.04], [-5.67, -0.01, 9.17], [-7.28, 0.72, 9.62], [-7.83, -4.21, 8.87], [-5.74, -1.73, 9.77], [-1.68, 0.81, 9.84], [-4.45, 0.97, 9.98], [-2.95, 3.29, 9.83], [-2.95, -1.61, 9.96], [-8.69, -1.78, 9.9], [-4.38, 2.57, 11.06], [-7.25, 2.45, 10.96], [-3.02, 0.05, 11.08], [-7.2, -2.47, 11.04], [-1.48, 2.49, 10.98], [-8.62, -0.08, 10.93], [-8.72, 1.63, 12.15], [-2.92, 1.71, 12.23], [-4.39, -0.88, 12.23], [-1.47, -0.81, 12.23], [-5.85, 1.68, 12.23], [-10.17, -0.81, 12.13], [-7.25, -0.85, 12.2], [-8.69, -3.37, 12.16], [-2.91, 5.03, 12.79], [-5.81, 0.0, 12.79], [-5.81, 3.36, 13.38], [-8.72, -1.68, 13.38], [-8.72, 1.68, 13.98], [-2.91, 1.68, 13.98], [-4.36, 2.52, 14.57], [-7.26, 2.52, 14.57], [-2.91, -0.0, 14.57], [-7.27, -2.52, 14.57], [-10.17, -2.52, 14.57], [-8.72, -0.0, 14.57], [-2.91, 5.03, 14.57], [-5.81, 0.0, 14.57], [-10.17, -0.84, 15.76], [-4.36, 4.2, 15.76], [-8.72, -3.36, 15.76], [-4.36, -0.84, 15.76], [-7.27, -0.84, 15.76], [-5.81, 1.68, 15.76], [-5.81, 3.36, 16.94], [-8.72, -1.68, 16.94], [-1.45, 0.84, 16.94], [-10.18, 0.84, 16.94], [-2.91, 3.36, 16.94], [-7.26, 0.84, 16.94], [-4.36, 0.84, 16.94], [-5.81, -1.67, 16.94], [-8.72, 1.68, 17.54], [-2.91, 1.68, 17.54], [-2.91, 5.03, 18.13], [-5.81, 0.0, 18.13], [-5.81, 3.36, 18.72], [-8.72, -1.68, 18.72], [-10.18, -0.84, 19.32], [-4.36, 4.2, 19.32], [-8.72, -3.36, 19.32], [-4.36, -0.84, 19.32], [-7.26, -0.84, 19.32], [-5.81, 1.67, 19.32], [-8.72, 1.68, 19.32], [-2.91, 1.68, 19.32], [-7.27, 0.84, 20.5], [-10.17, 0.84, 20.5], [-5.81, -1.68, 20.5], [-1.45, 0.84, 20.5], [-4.36, 0.84, 20.5], [-2.91, 3.36, 20.5], [-2.91, 5.02, 21.75], [-5.83, 0.01, 21.7], [-7.26, -2.52, 21.73], [-7.28, 2.5, 21.67], [-8.72, 0.02, 21.73], [-4.32, 2.5, 21.69], [-1.45, 2.51, 21.72], [-2.9, 0.02, 21.69], [-5.81, 3.35, 22.18], [-8.73, -1.67, 22.3], [-8.7, 1.68, 22.93], [-2.84, 1.69, 22.93], [-11.62, -0.01, 23.52], [-5.82, 0.01, 23.47], [-7.22, 0.83, 24.21], [-7.31, -4.17, 24.14], [-5.78, -1.63, 24.12], [-1.4, 0.83, 24.21], [-4.36, 0.79, 24.06], [-2.88, 3.38, 24.23], [-5.82, 3.3, 23.91], [-8.78, -1.64, 24.08], [-4.38, 2.44, 25.15], [-4.34, -2.5, 25.37], [-2.9, -0.14, 25.12], [-7.33, -2.39, 25.17], [-1.5, 2.49, 25.6], [-8.79, 0.02, 25.33], [-5.96, -3.21, 26.2], [-3.04, 1.43, 26.27], [-5.66, 3.28, 26.3], [-10.26, -2.25, 40.39], [-4.67, -2.41, 40.38], [-5.42, 2.18, 40.55], [-2.26, 0.67, 40.54], [-9.76, -0.32, 40.55], [-6.6, -1.86, 40.55], [-5.9, 0.23, 40.37], [-0.34, 0.13, 40.38], [-8.2, -1.17, 39.22], [-6.67, -3.66, 39.38], [-2.31, -1.12, 39.22], [-3.83, 1.35, 39.36], [-4.45, -0.77, 39.21], [-3.08, 3.39, 39.23], [-8.82, -3.27, 39.23], [-7.44, 0.87, 39.21], [-5.86, 0.17, 37.78], [-0.27, 0.05, 37.79], [-9.68, -0.21, 37.8], [-6.72, -1.9, 37.79], [-5.3, 2.26, 37.8], [-2.38, 0.64, 37.8], [-10.23, -2.35, 37.77], [-4.62, -2.48, 37.76], [-3.91, 1.33, 36.38], [-2.25, -1.07, 36.47], [-6.6, -3.58, 36.37], [-8.27, -1.19, 36.46], [-8.81, -3.32, 36.41], [-7.4, 0.86, 36.4], [-4.47, -0.77, 36.4], [-3.06, 3.4, 36.41], [-10.2, -2.36, 35.04], [-4.62, -2.48, 35.02], [-5.34, 2.31, 34.99], [-2.36, 0.61, 34.99], [-9.67, -0.25, 34.98], [-6.74, -1.86, 34.98], [-5.85, 0.16, 34.93], [-0.26, 0.02, 34.94], [-8.31, -1.18, 33.54], [-6.62, -3.56, 33.63], [-2.23, -1.07, 33.53], [-3.9, 1.32, 33.62], [-4.43, -0.82, 33.58], [-3.03, 3.35, 33.58], [-8.83, -3.28, 33.58], [-7.43, 0.87, 33.58], [-5.86, 0.16, 32.21], [-0.26, 0.04, 32.2], [-9.69, -0.23, 32.17], [-6.72, -1.91, 32.18], [-5.32, 2.27, 32.19], [-2.37, 0.65, 32.19], [-10.21, -2.35, 32.12], [-4.64, -2.5, 32.14], [-3.91, 1.33, 30.81], [-2.26, -1.07, 30.83], [-6.62, -3.61, 30.77], [-8.25, -1.21, 30.82], [-8.81, -3.33, 30.77], [-7.41, 0.84, 30.81], [-4.48, -0.78, 30.81], [-3.06, 3.4, 30.79], [-1.56, 2.66, 29.33], [-4.59, -2.5, 29.38], [-5.29, 2.26, 29.38], [-2.37, 0.59, 29.38], [-9.68, -0.26, 29.32], [-6.71, -1.92, 29.29], [-5.84, 0.14, 29.24], [-0.26, 0.06, 29.2], [-8.3, -1.35, 28.07], [-9.34, 1.32, 28.07], [-2.31, -1.13, 28.16], [-3.82, 1.35, 28.15], [-4.41, -0.69, 28.09], [-3.17, 3.41, 28.07], [-8.75, -3.32, 28.0], [-7.4, 0.76, 28.12]], "relaxed_positions_A": [[-7.09, -2.02, 7.45], [-6.61, 2.14, 7.48], [-4.38, 4.05, 7.7], [-1.33, 2.26, 7.54], [-4.34, -0.15, 7.83], [-3.13, -1.46, 8.18], [-8.52, -2.51, 8.24], [-5.55, -3.05, 8.11], [-2.97, 1.71, 8.47], [-0.52, -0.25, 9.04], [-5.67, -0.01, 9.17], [-7.28, 0.72, 9.62], [-7.83, -4.21, 8.87], [-5.74, -1.73, 9.77], [-1.68, 0.81, 9.84], [-4.45, 0.97, 9.98], [-2.95, 3.29, 9.83], [-2.95, -1.61, 9.96], [-8.69, -1.78, 9.9], [-4.38, 2.57, 11.06], [-7.25, 2.45, 10.96], [-3.02, 0.05, 11.08], [-7.2, -2.47, 11.04], [-1.48, 2.49, 10.98], [-8.62, -0.08, 10.93], [-8.72, 1.63, 12.15], [-2.92, 1.71, 12.23], [-4.39, -0.88, 12.23], [-1.47, -0.81, 12.23], [-5.85, 1.68, 12.23], [-10.17, -0.81, 12.13], [-7.25, -0.85, 12.2], [-8.69, -3.37, 12.16], [-2.91, 5.03, 12.79], [-5.81, 0.0, 12.79], [-5.81, 3.36, 13.38], [-8.72, -1.68, 13.38], [-8.72, 1.68, 13.98], [-2.91, 1.68, 13.98], [-4.36, 2.52, 14.57], [-7.26, 2.52, 14.57], [-2.91, -0.0, 14.57], [-7.27, -2.52, 14.57], [-10.17, -2.52, 14.57], [-8.72, -0.0, 14.57], [-2.91, 5.03, 14.57], [-5.81, 0.0, 14.57], [-10.17, -0.84, 15.76], [-4.36, 4.2, 15.76], [-8.72, -3.36, 15.76], [-4.36, -0.84, 15.76], [-7.27, -0.84, 15.76], [-5.81, 1.68, 15.76], [-5.81, 3.36, 16.94], [-8.72, -1.68, 16.94], [-1.45, 0.84, 16.94], [-10.18, 0.84, 16.94], [-2.91, 3.36, 16.94], [-7.26, 0.84, 16.94], [-4.36, 0.84, 16.94], [-5.81, -1.67, 16.94], [-8.72, 1.68, 17.54], [-2.91, 1.68, 17.54], [-2.91, 5.03, 18.13], [-5.81, 0.0, 18.13], [-5.81, 3.36, 18.72], [-8.72, -1.68, 18.72], [-10.18, -0.84, 19.32], [-4.36, 4.2, 19.32], [-8.72, -3.36, 19.32], [-4.36, -0.84, 19.32], [-7.26, -0.84, 19.32], [-5.81, 1.67, 19.32], [-8.72, 1.68, 19.32], [-2.91, 1.68, 19.32], [-7.27, 0.84, 20.5], [-10.17, 0.84, 20.5], [-5.81, -1.68, 20.5], [-1.45, 0.84, 20.5], [-4.36, 0.84, 20.5], [-2.91, 3.36, 20.5], [-2.91, 5.02, 21.73], [-5.82, 0.01, 21.68], [-7.26, -2.52, 21.72], [-7.28, 2.5, 21.66], [-8.72, 0.01, 21.71], [-4.33, 2.5, 21.68], [-1.45, 2.51, 21.7], [-2.89, 0.01, 21.68], [-5.81, 3.34, 22.19], [-8.72, -1.67, 22.3], [-8.7, 1.68, 22.94], [-2.84, 1.69, 22.92], [-11.61, -0.01, 23.51], [-5.82, 0.01, 23.46], [-7.22, 0.83, 24.18], [-7.3, -4.17, 24.13], [-5.78, -1.63, 24.11], [-1.4, 0.82, 24.19], [-4.36, 0.78, 24.05], [-2.87, 3.37, 24.21], [-5.81, 3.3, 23.92], [-8.77, -1.65, 24.07], [-4.35, 2.44, 25.15], [-4.33, -2.51, 25.37], [-2.89, -0.14, 25.13], [-7.32, -2.39, 25.2], [-1.48, 2.47, 25.59], [-8.78, 0.03, 25.35], [-5.93, -3.21, 26.2], [-3.03, 1.42, 26.28], [-5.64, 3.26, 26.32], [-10.27, -2.22, 40.39], [-4.68, -2.38, 40.38], [-5.43, 2.21, 40.55], [-2.27, 0.7, 40.54], [-9.78, -0.29, 40.55], [-6.61, -1.83, 40.55], [-5.92, 0.26, 40.37], [-0.35, 0.16, 40.39], [-8.21, -1.14, 39.22], [-6.68, -3.63, 39.39], [-2.32, -1.09, 39.22], [-3.84, 1.38, 39.36], [-4.46, -0.74, 39.21], [-3.09, 3.42, 39.24], [-8.83, -3.24, 39.23], [-7.45, 0.9, 39.21], [-5.87, 0.2, 37.79], [-0.28, 0.07, 37.8], [-9.7, -0.18, 37.81], [-6.74, -1.87, 37.79], [-5.32, 2.29, 37.8], [-2.4, 0.67, 37.8], [-10.24, -2.32, 37.77], [-4.64, -2.45, 37.76], [-3.93, 1.36, 36.38], [-2.27, -1.04, 36.47], [-6.62, -3.55, 36.37], [-8.28, -1.16, 36.46], [-8.82, -3.29, 36.41], [-7.41, 0.88, 36.4], [-4.49, -0.74, 36.4], [-3.07, 3.43, 36.41], [-10.21, -2.33, 35.04], [-4.63, -2.45, 35.03], [-5.35, 2.34, 34.99], [-2.37, 0.64, 35.0], [-9.69, -0.22, 34.99], [-6.75, -1.83, 34.98], [-5.87, 0.19, 34.94], [-0.28, 0.05, 34.94], [-8.32, -1.15, 33.54], [-6.63, -3.53, 33.63], [-2.24, -1.04, 33.53], [-3.92, 1.35, 33.63], [-4.44, -0.79, 33.58], [-3.04, 3.38, 33.58], [-8.85, -3.25, 33.59], [-7.44, 0.9, 33.58], [-5.9, 0.21, 32.24], [-0.29, 0.07, 32.21], [-9.7, -0.19, 32.18], [-6.75, -1.87, 32.18], [-5.31, 2.3, 32.2], [-2.41, 0.67, 32.18], [-10.25, -2.31, 32.11], [-4.66, -2.42, 32.12], [-3.91, 1.33, 30.78], [-2.28, -1.09, 30.83], [-6.62, -3.59, 30.78], [-8.26, -1.17, 30.81], [-8.83, -3.29, 30.75], [-7.42, 0.9, 30.8], [-4.54, -0.73, 30.79], [-3.09, 3.45, 30.79], [-1.62, 2.68, 29.4], [-4.59, -2.45, 29.37], [-5.33, 2.3, 29.36], [-2.38, 0.64, 29.36], [-9.69, -0.24, 29.33], [-6.75, -1.88, 29.27], [-5.9, 0.15, 29.23], [-0.22, 0.14, 29.19], [-8.34, -1.38, 28.07], [-9.36, 1.31, 28.1], [-2.28, -1.08, 28.18], [-3.88, 1.35, 28.17], [-4.44, -0.67, 28.1], [-3.2, 3.43, 28.11], [-8.78, -3.28, 27.98], [-7.44, 0.76, 28.15]], "largest_force_eV_per_A": 0.027}, "notes_on_the_results": {"warnings": ["Alone, the slab of Mg₂GeO₄ has states deep in its gap, as a face that isn't fully reconstructed does. Its bare levels, the dipole and the work may therefore be far from a real surface's, and so may the line-up where the crystals hardly bond.", "The Fermi level has reached r²SCAN's own conduction band, whose carriers hold it back, so the barriers are less sure. The edges are read just behind the relaxed atoms.", "The joined cell has rearranged, moving an atom of O in Mg₂GeO₄ by 1.6 Å, and another search could end elsewhere.", "Alone, the slab of Mg₂GeO₄ has rearranged, moving an atom of O by 1.7 Å, much as in the joined cell. Its bare levels are that slab's, and the work is measured against it."]}, "run_times": ["structure search with the learned potential PET-MAD and D3 (192 atoms): 1,046 s on 16 vCPUs (Intel Xeon).", "r²SCAN+rVV10 potentials and edges of a bulk crystal in our DFT code (14 atoms): 4 s on 16 vCPUs (AMD EPYC).", "HSE06 band edges of a bulk crystal in our DFT code (14 atoms): 12 s on 16 vCPUs (AMD EPYC).", "r²SCAN+rVV10 relaxation of a slab in our DFT code, 7 runs (80 to 192 atoms): 95 to 1,157 s each on 16 vCPUs (AMD EPYC).", "r²SCAN+rVV10 single point of a slab in our DFT code, 3 runs (192 atoms): 268 to 861 s each on 60 vCPUs (Intel Xeon).", "r²SCAN+rVV10 single point of a slab in our DFT code, 4 runs (80 to 112 atoms): 80 to 166 s each on 16 vCPUs (AMD EPYC)."]}